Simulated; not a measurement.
{"formula": "SrMgGe2O6", "space_group": "C2/c", "property": "band gap", "method": {"name": "HSE06, without phonons or spin–orbit coupling, but for the values that name the coupling", "program": "dft"}, "notes": ["Coordinates of k are in the reciprocal axes of the conventional cell."], "values": {"band_gap_eV": 5.21, "gap_type": "indirect, but nearly direct", "valence_top_at": "zone-boundary point k = (1, 0, 0)", "conduction_bottom_at": "Γ", "least_direct_gap_eV": 5.23, "least_direct_gap_at": "Γ", "band_gap_with_spin_orbit_eV": 5.21}, "structure": {"cell": {"a": 10.225, "b": 9.265, "c": 5.49, "beta": 105.64}, "sites": [["Sr", "4e", 0, 0.1931, 0.25], ["Mg", "4e", 0, 0.5889, 0.25], ["Ge", "8f", 0.2191, 0.0969, 0.7906], ["O", "8f", 0.1065, 0.4176, 0.1294], ["O", "8f", 0.1426, 0.2599, 0.694], ["O", "8f", 0.1451, 0.0194, 0.0213]], "relaxed_in": "r²SCAN", "starting_structure": "a guess, made by putting other elements into another crystal's structure, and relaxing or resizing it with learned potentials"}, "ground_state": {"method": "r²SCAN", "program": "dft", "energy_above_hull_meV_per_atom": 0, "band_gap_eV": 4.1, "magnetic_order": "none"}, "notes_on_the_results": {"notes": ["Spin–orbit coupling doesn't change the gap in r²SCAN on this structure, and so is taken not to change HSE06's."], "on_the_method": {"known_error": "In our tests on crystals other than halides to which it gave 4 to 6 eV, HSE06 missed 14 measured band gaps by 0.4 eV on average, nearly always too narrow, and 28 edges of absorption by as much, either way."}}, "run_times": {"this_property": ["HSE06 single point with band energies (20 atoms, 24 k-points, bands at 5 k-points): 24 s on 16 vCPUs (AMD EPYC).", "r²SCAN+SOC single point with band energies (20 atoms, 40 k-points, with a search for the band edges over many further k-points): 17 s on 16 vCPUs (AMD EPYC).", "Together these used 11 vCPU-minutes.", "Of these, the runs added for a study of the band edges with spin–orbit coupling (methods run: r²SCAN+SOC) used 4.5 vCPU-minutes.", "A calculation may also rest on runs that weren't added for it."]}}